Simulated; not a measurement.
{"property": "nucleation of a metal on a surface: a small cluster, flat against heaped", "metal": "Mo", "atoms": 4, "substrate": "bare RuAl(110)", "series": ["Mo clusters on bare RuAl(110), by the number of atoms", "Clusters of 4 atoms on bare RuAl(110), by the metal", "Clusters of 4 Mo atoms, by the substrate"], "slab": "The slab was cut from the bulk crystal, with 4 atomic layers. The lowest 2 are held at the bulk's places. Its cell has 64 atoms. In r²SCAN+rVV10 this slab is slightly lower with weak magnetic moments, which may be an artefact of the functional.", "method": "Plane-wave PAW DFT, with a dipole correction, a 3×3 k-mesh and 0.15 eV of Gaussian smearing, from which the energies are extrapolated to none. PBEsol (cutoff 420 eV) chose the structures. r²SCAN+rVV10 (450 eV) and RPBE (420 eV) relaxed those again wherever they give a value, with no wider search. All are on r²SCAN+rVV10's lattice. In the DFT code each final energy had a search for lower electronic states with collinear spins, which doesn't try every magnetic order. There is no spin–orbit, zero-point or thermal term, and no vibrations were calculated. The free atom is in each method's lowest state, which needn't be the real atom's.", "search": "The learned potentials PET-MAD-S v1.6.0 and PET-OMat-S v1.0.0 (with D3) and a third one relaxed 466 random, grown and altered starts, and any that split or came within 4.3 Å of its periodic image was dropped. PBEsol at 420 eV on a 2×2 k-mesh shifted off Γ began to relax 16 of their low structures, and went on with 7, of which 3 had the full settings. A potential also chose some of the relaxations' steps, but every structure here ends on DFT's own forces (at most 0.06 eV/Å, or 0.08 in the other relaxed methods).", "definitions": "A cluster is heaped if an atom sits on top of others, or stands over 1.2 Å above one and clearly further from the slab, so an upright one counts. Any other is called flat, and can be tilted, puckered or even three-dimensional. Either may be a saddle. One under which a bond of the slab has parted counts apart, as reacted. Reactions, alloying and defects weren't searched for. But for their difference, the energies are of the lower of flat and heaped, and a positive binding is a gain.", "known_errors": "This method missed our own marks against measurements. In r²SCAN+rVV10, dimers' binding on metals had a median error of 47% (0.09 eV; always guessing the measured median gives 34%), too strong in 6 of 14, with the right sign in 10 of 11 changes over 0.1 eV. Lone atoms' binding, nearly all on metals, had a median error of 26% (0.53 eV; always guessing the measured median gives 15%), too strong in 21 of 26, with the right sign in 48 of 62 changes over 0.1 eV. Whether the flat cluster of six is the lower gave the observed wetting in 50 of 59 pairs, and wrongly said 'wets' in 9 and 'does not wet' in 0, while guessing that metals alone are wetted gets 50. No nitride, silica or passivated face was among these. A search of twice the effort from another seed, on 25 random pairs of this sort, ended over 0.1 eV lower for 8 of 129 structures and as much higher for 1 (by at most 1.2 eV, or 11% of that one's binding against free atoms). It found 6 forms that the first hadn't, and missed 3. With a denser mesh (and a metal one layer thicker) or a wider sheet, the binding per atom of 12 clusters of four against free atoms moved by at most 0.09 eV (2%). Heaped less flat moved by at most 0.11 eV (10% of its mean size), but for one case whose new search missed the lowest heap, by 2.0 eV.", "doubts": ["Some of these results are doubtful; see the notes after them."], "energies_eV": {"heaped less flat, for the whole cluster (positive if flat is lower)": {"PBEsol": 1.53, "r²SCAN+rVV10": 1.84, "RPBE": 1.52}, "binding per atom, against lone adatoms": {"PBEsol": 0.25, "r²SCAN+rVV10": 0.32, "RPBE": 0.36}, "binding of the last atom, against a lone adatom": {"PBEsol": 0.42, "r²SCAN+rVV10": 0.61, "RPBE": 0.61}, "energy per atom over the bulk metal": {"PBEsol": 1.18, "r²SCAN+rVV10": 1.15, "RPBE": 1.04}, "binding per atom, against free atoms": {"PBEsol": 5.94, "r²SCAN+rVV10": 4.84, "RPBE": 4.61}, "binding against two clusters, of 2 and 2 atoms": {"PBEsol": 1.09, "r²SCAN+rVV10": 1.02, "RPBE": 1.22}}, "agreement_on_the_sign": {"heaped less flat, for the whole cluster (positive if flat is lower)": "all 3 methods agree", "binding per atom, against lone adatoms": "all 3 methods agree"}, "structures_in_PBEsol": {"surface_cell_ang": [[11.91, 0.0], [-5.95, 8.42]], "flat": {"shape": "planar", "raised_atoms": 0, "distances_between_neighbours_ang": [2.4, 2.4, 2.4, 2.4, 2.78], "each_atom's_nearest_in_the_slab_ang": ["Al 2.67, Al 2.75, Ru 2.92, Ru 2.92", "Ru 2.44, Ru 2.44", "Ru 2.44, Ru 2.44", "Al 2.67, Al 2.75, Ru 2.92, Ru 2.92"], "heights_over_the_clean_slab's_highest_atom_but_H_ang": [2.12, 2.01, 2.01, 2.12], "largest_move_of_a_slab_atom_but_H_ang": 0.16, "bader_charge_e": 0.2, "atoms'_Hirshfeld_moments_muB": [0.6, 0.0, 0.0, 0.6], "moment_of_the_cell_muB": 1.1, "work_function_eV": 3.76, "binding_within_the_cluster_lifted_off_and_frozen_eV": 11.11, "binding_of_that_frozen_cluster_to_the_slab_eV": 12.63, "distance_to_its_periodic_image_ang": 7.5, "atoms_from_its_middle_ang": ["Mo 1.39 0.00 0.06", "Mo 0.00 1.95 -0.06", "Mo 0.00 -1.95 -0.06", "Mo -1.39 0.00 0.06"], "nearest_slab_atoms_ang": ["Ru 1.50 2.09 -1.98", "Ru -1.50 -2.09 -1.98", "Ru 1.50 -2.09 -1.98", "Ru -1.50 2.09 -1.98", "Al 0.00 0.00 -2.23", "Al -3.04 0.00 -2.14", "Al 3.04 0.00 -2.14", "Al 0.00 -4.25 -2.07", "Al 0.00 4.25 -2.07"]}, "heaped": {"shape": "three-dimensional", "raised_atoms": 1, "distances_between_neighbours_ang": [2.28, 2.38, 2.39, 2.7, 2.71, 2.98], "each_atom's_nearest_in_the_slab_ang": ["Ru 2.51, Al 2.64, Al 2.64", "Ru 2.41, Ru 2.46, Al 2.70", "Ru 3.73", "Ru 2.41, Ru 2.46, Al 2.70"], "heights_over_the_clean_slab's_highest_atom_but_H_ang": [1.97, 1.87, 3.61, 1.87], "largest_move_of_a_slab_atom_but_H_ang": 0.18, "bader_charge_e": 0.07, "atoms'_Hirshfeld_moments_muB": [0.0, 0.0, 0.0, 0.0], "moment_of_the_cell_muB": 0.0, "work_function_eV": 4.16, "binding_within_the_cluster_lifted_off_and_frozen_eV": 10.09, "binding_of_that_frozen_cluster_to_the_slab_eV": 12.12, "distance_to_its_periodic_image_ang": 7.6, "atoms_from_its_middle_ang": ["Mo 0.00 -1.53 -0.36", "Mo -1.49 0.73 -0.46", "Mo 0.00 0.06 1.28", "Mo 1.49 0.73 -0.46"], "nearest_slab_atoms_ang": ["Ru 0.00 0.99 -2.34", "Ru -3.04 1.02 -2.35", "Ru 3.04 1.02 -2.35", "Ru 0.00 -3.13 -2.29", "Al -1.64 -1.15 -2.39", "Al 1.64 -1.15 -2.39", "Al -1.48 3.14 -2.28", "Al 1.48 3.14 -2.28"]}}, "lone_adatom": {"binding_against_the_free_atom_eV": {"PBEsol": 5.69, "r²SCAN+rVV10": 4.52, "RPBE": 4.25}, "in_PBEsol": {"each_atom's_nearest_in_the_slab_ang": ["Ru 2.26, Ru 2.26"], "heights_over_the_clean_slab's_highest_atom_but_H_ang": [1.61], "largest_move_of_a_slab_atom_but_H_ang": 0.13, "bader_charge_e": -0.16, "atoms'_Hirshfeld_moments_muB": [0.0], "moment_of_the_cell_muB": 0.0, "work_function_eV": 4.24}}, "free_atom's_unpaired_electrons": {"PBEsol": 6.0, "r²SCAN+rVV10": 6.0, "RPBE": 6.0}, "bulk_metal_cohesive_energy_eV": {"PBEsol": 7.12, "r²SCAN+rVV10": 5.99, "RPBE": 5.65}, "clean_slab_in_PBEsol": {"work_function_eV": 4.78}, "other_runs": "Those of the lone adatom, the clean slab and the other references are in this pair's record of two atoms, and each smaller cluster's in its own.", "notes_on_the_results": {"doubts": ["The program questioned the state or energy of the lone adatom in r²SCAN+rVV10 (unconfirmed_state), the heaped cluster of 3 in r²SCAN+rVV10 (unconfirmed_state) and the clean slab in r²SCAN+rVV10 (lower_energy_magnetic_state).", "The clean slab is magnetic in r²SCAN+rVV10, which may be an artefact, and the energies there include whatever of that magnetism the metal quenches."]}, "run_times": ["relaxations with a learned potential, and not DFT, 5 runs (68 atoms): 1 to 22 s each on one shared H100.", "search for a cluster's structures on the learned potential PET-MAD-S v1.6.0 (68 atoms): 245 s on 8 vCPUs (Intel Xeon).", "search for a cluster's structures on the learned potential PET-OMat-S v1.0.0 (68 atoms): 238 s on 8 vCPUs (AMD EPYC).", "PBEsol points of a first look at a cluster, in the DFT code, 12 runs (68 atoms): 73 to 187 s each on 8 vCPUs (AMD EPYC, Intel Xeon).", "PBEsol points of a first look at a cluster (first steps chosen on PET-MAD-S v1.6.0, corrected to them), in the DFT code, 3 runs (68 atoms): 90 to 149 s each on 8 vCPUs (AMD EPYC, Intel Xeon).", "PBEsol points of a first look at a cluster (first steps chosen on PET-OMat-S v1.0.0, corrected to them), in the DFT code (68 atoms): 174 s on 8 vCPUs (AMD EPYC).", "PBEsol points that relax a cluster (first steps chosen on PET-MAD-S v1.6.0, corrected to them), in the DFT code (68 atoms): 136 s on 8 vCPUs (AMD EPYC).", "PBEsol points that relax a cluster, in the DFT code, 2 runs (68 atoms): 80 to 199 s each on 8 vCPUs (Intel Xeon).", "PBEsol points that relax a cluster, with the search for lower states, in the DFT code, 2 runs (68 atoms): 189 to 310 s each on 16 vCPUs (AMD EPYC, Intel Xeon).", "PBEsol points that relax a cluster, with the search for lower states (first steps chosen on PET-MAD-S v1.6.0, corrected to them), in the DFT code (68 atoms): 301 s on 16 vCPUs (AMD EPYC).", "r²SCAN+rVV10 points that relax a cluster, with the search for lower states, in the DFT code (68 atoms): 835 s on 16 vCPUs (AMD EPYC).", "RPBE points that relax a cluster, with the search for lower states, in the DFT code (68 atoms): 312 s on 16 vCPUs (AMD EPYC).", "PBEsol single points of a cluster lifted off its slab, with the search for lower states, in the DFT code, 2 runs (4 atoms): 40 to 84 s each on 8 vCPUs (AMD EPYC, Intel Xeon).", "r²SCAN+rVV10 points that relax a cluster, with the search for lower states (first steps chosen on PET-MAD-S v1.6.0, corrected to them), in the DFT code (68 atoms): 1,495 s on 16 vCPUs (AMD EPYC).", "RPBE points that relax a cluster, with the search for lower states (first steps chosen on PET-MAD-S v1.6.0, corrected to them), in the DFT code (68 atoms): 424 s on 16 vCPUs (AMD EPYC)."]}